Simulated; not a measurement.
{"property": "nucleation of a metal on a surface: a small cluster, flat against heaped", "metal": "Mo", "atoms": 4, "substrate": "α-cristobalite SiO₂(101) with 4.9 F per nm²", "series": ["Mo clusters on α-cristobalite SiO₂(101) with 4.9 F per nm², by the number of atoms", "Clusters of 4 atoms on α-cristobalite SiO₂(101) with 4.9 F per nm², by the metal", "Clusters of 4 Mo atoms, by the substrate"], "slab": "The slab was cut from the bulk crystal, with two sheets of tetrahedra. Its lowest layers are held at the bulk's places, and their cut bonds are capped with H. Its top was annealed with the learned potential PET-MAD-S 1.6, and r²SCAN+rVV10 then chose among several forms. Its cell has 104 atoms.", "method": "Plane-wave PAW DFT, with a dipole correction, a 2×2 k-mesh and 0.03 eV of Gaussian smearing, from which the energies are extrapolated to none. r²SCAN+rVV10 (cutoff 570 eV) chose the structures. PBEsol (510 eV) and rev-vdW-DF2 (510 eV) relaxed those again wherever they give a value, with no wider search. All are on r²SCAN+rVV10's lattice. HSE06+D3(BJ) (510 eV) gives single points on r²SCAN+rVV10's structures. In the DFT code each final energy had a search for lower electronic states with collinear spins, which doesn't try every magnetic order. There is no spin–orbit, zero-point or thermal term, and no vibrations were calculated. The free atom is in each method's lowest state, which needn't be the real atom's.", "search": "The learned potentials PET-MAD-S v1.6.0 and PET-OMat-S v1.0.0 (with D3) and a third one relaxed 450 random, grown and altered starts, and any that split or came within 4.3 Å of its periodic image was dropped. r²SCAN+rVV10 at 450 eV on a 1×1 k-mesh shifted off Γ began to relax 19 of their low structures, and went on with 6, of which 3 had the full settings. A potential also chose some of the relaxations' steps, but every structure here ends on DFT's own forces (at most 0.06 eV/Å, or 0.08 in the other relaxed methods).", "definitions": "A cluster is heaped if an atom sits on top of others, or stands over 1.2 Å above one and clearly further from the slab, so an upright one counts. Any other is called flat, and can be tilted, puckered or even three-dimensional. Either may be a saddle. One under which a bond of the slab has parted counts apart, as reacted. Reactions, alloying and defects weren't searched for. But for their difference, the energies are of the lower of flat and heaped, and a positive binding is a gain.", "known_errors": "This method missed our own marks against measurements. In r²SCAN+rVV10, dimers' binding on metals had a median error of 47% (0.09 eV; always guessing the measured median gives 34%), too strong in 6 of 14, with the right sign in 10 of 11 changes over 0.1 eV. Lone atoms' binding, nearly all on metals, had a median error of 26% (0.53 eV; always guessing the measured median gives 15%), too strong in 21 of 26, with the right sign in 48 of 62 changes over 0.1 eV. Whether the flat cluster of six is the lower gave the observed wetting in 50 of 59 pairs, and wrongly said 'wets' in 9 and 'does not wet' in 0, while guessing that metals alone are wetted gets 50. No nitride, silica or passivated face was among these. A search of twice the effort from another seed, on 25 random pairs of this sort, ended over 0.1 eV lower for 8 of 129 structures and as much higher for 1 (by at most 1.2 eV, or 11% of that one's binding against free atoms). It found 6 forms that the first hadn't, and missed 3. With a denser mesh (and a metal one layer thicker) or a wider sheet, the binding per atom of 12 clusters of four against free atoms moved by at most 0.09 eV (2%). Heaped less flat moved by at most 0.11 eV (10% of its mean size), but for one case whose new search missed the lowest heap, by 2.0 eV.", "doubts": ["Some of these results are doubtful; see the notes after them."], "note": "Its flat form's atoms differ in height by 1.2 Å, so that form isn't a level layer.", "energies_eV": {"heaped less flat, for the whole cluster (positive if flat is lower)": {"r²SCAN+rVV10": -0.49, "PBEsol": -0.18, "HSE06+D3(BJ)": -0.66}, "binding per atom, against lone adatoms": {"r²SCAN+rVV10": 2.2, "PBEsol": 3.48, "rev-vdW-DF2": 3.15, "HSE06+D3(BJ)": 1.92}, "binding of the last atom, against a lone adatom": {"r²SCAN+rVV10": 3.82, "PBEsol": 5.34, "rev-vdW-DF2": 4.94}, "energy per atom over the bulk metal": {"r²SCAN+rVV10": 3.58, "PBEsol": 3.58, "rev-vdW-DF2": 3.42}, "binding per atom, against free atoms": {"r²SCAN+rVV10": 2.41, "PBEsol": 3.54, "rev-vdW-DF2": 3.34, "HSE06+D3(BJ)": 2.25}, "binding against two clusters, of 2 and 2 atoms": {"r²SCAN+rVV10": 3.71, "PBEsol": 4.61, "rev-vdW-DF2": 3.85, "HSE06+D3(BJ)": 3.14}}, "agreement_on_the_sign": {"heaped less flat, for the whole cluster (positive if flat is lower)": "all 3 methods agree", "binding per atom, against lone adatoms": "all 4 methods agree"}, "changes_of_form": ["In rev-vdW-DF2 the flat cluster reacted with the surface."], "reacted_over_the_lowest_intact_in_r²SCAN+rVV10_eV": -0.55, "structures_in_r²SCAN+rVV10": {"surface_cell_ang": [[12.86, 0.0], [-2.05, 12.69]], "flat": {"shape": "three-dimensional", "raised_atoms": 0, "distances_between_neighbours_ang": [2.17, 2.2, 2.23, 2.29, 2.98, 2.99], "each_atom's_nearest_in_the_slab_ang": ["O 2.41, Si 2.70", "F 2.36", "F 2.19, Si 2.48", "F 2.41"], "heights_over_the_clean_slab's_highest_atom_but_H_ang": [0.28, 1.5, 1.26, 1.16], "largest_move_of_a_slab_atom_but_H_ang": 1.46, "bader_charge_e": 1.01, "atoms'_Hirshfeld_moments_muB": [-0.1, 0.1, 0.1, -0.1], "moment_of_the_cell_muB": 0.0, "highest_filled_and_lowest_empty_level_on_the_mesh_from_the_vacuum_eV": [-4.05, -2.97], "binding_within_the_cluster_lifted_off_and_frozen_eV": 7.32, "binding_of_that_frozen_cluster_to_the_slab_eV": 1.84, "distance_to_its_periodic_image_ang": 10.7, "atoms_from_its_middle_ang": ["Mo 0.76 1.10 -0.77", "Mo -1.03 1.02 0.45", "Mo 1.22 -0.92 0.21", "Mo -0.96 -1.19 0.11"], "nearest_slab_atoms_ang": ["F 2.68 -2.05 -0.97", "F -2.52 2.17 -0.97", "F -2.41 -2.34 -1.44", "O 0.73 0.21 -3.01", "Si 1.89 -0.92 -2.18", "O -0.62 3.35 -2.39", "O 3.30 -0.10 -2.50", "Si -1.96 2.46 -2.46"]}, "heaped": {"shape": "three-dimensional", "raised_atoms": 2, "distances_between_neighbours_ang": [2.06, 2.16, 2.6, 2.61, 2.64, 2.64], "each_atom's_nearest_in_the_slab_ang": ["O 2.22", "F 2.22", "F 3.02", "Si 4.67"], "heights_over_the_clean_slab's_highest_atom_but_H_ang": [0.64, 1.05, 2.19, 3.19], "largest_move_of_a_slab_atom_but_H_ang": 1.54, "bader_charge_e": 0.97, "atoms'_Hirshfeld_moments_muB": [-0.9, 0.9, 0.3, -0.3], "moment_of_the_cell_muB": 0.0, "highest_filled_and_lowest_empty_level_on_the_mesh_from_the_vacuum_eV": [-4.05, -2.76], "binding_within_the_cluster_lifted_off_and_frozen_eV": 7.43, "binding_of_that_frozen_cluster_to_the_slab_eV": 2.22, "distance_to_its_periodic_image_ang": 10.7, "atoms_from_its_middle_ang": ["Mo 0.33 1.00 -1.13", "Mo -1.27 -0.40 -0.71", "Mo 0.99 -1.03 0.42", "Mo -0.05 0.43 1.42"], "nearest_slab_atoms_ang": ["F -2.66 -0.34 -2.44", "O 0.04 1.95 -3.12", "Si -1.38 0.82 -3.03", "F 2.25 -2.71 -1.75", "F -1.39 -3.36 -2.19"]}, "reacted": {"shape": "three-dimensional", "distances_between_neighbours_ang": [2.14, 2.23, 2.32, 2.41, 2.93, 3.1], "each_atom's_nearest_in_the_slab_ang": ["F 2.25", "F 1.90", "O 2.36, F 2.60", "Si 3.50"], "heights_over_the_clean_slab's_highest_atom_but_H_ang": [1.1, 0.63, 0.44, 1.53], "slab_bonds_parted": {"F–Si": 1}, "largest_move_of_a_slab_atom_but_H_ang": 2.84, "bader_charge_e": 1.3, "atoms'_Hirshfeld_moments_muB": [0.7, -0.4, -0.9, 0.7], "moment_of_the_cell_muB": 0.0, "highest_filled_and_lowest_empty_level_on_the_mesh_from_the_vacuum_eV": [-4.23, -3.34], "distance_to_its_periodic_image_ang": 10.5, "atoms_from_its_middle_ang": ["Mo 1.34 0.87 0.17", "Mo -1.02 1.13 -0.29", "Mo 0.86 -1.11 -0.49", "Mo -1.17 -0.90 0.61"], "nearest_slab_atoms_ang": ["F -2.19 2.50 0.34", "F 3.14 1.76 -0.83", "O 0.32 -1.12 -2.79", "Si -0.60 0.34 -2.61", "F 2.90 -2.46 -1.35", "Si 0.16 -2.61 -3.38"]}}, "states_in_HSE06+D3(BJ)": {"flat": {"moment_of_the_cell_muB": 0.0, "highest_filled_and_lowest_empty_level_on_the_mesh_from_the_vacuum_eV": [-4.21, -2.73]}, "heaped": {"moment_of_the_cell_muB": 0.0, "highest_filled_and_lowest_empty_level_on_the_mesh_from_the_vacuum_eV": [-4.37, -2.46]}, "clean slab": {"band_edges_from_the_vacuum_on_a_2x2_mesh_through_Gamma_eV": [-10.29, -2.06]}, "D3's_part_of_heaped_less_flat_which_can_jump_with_coordination_eV": 0.29}, "lone_adatom": {"binding_against_the_free_atom_eV": {"r²SCAN+rVV10": 0.21, "PBEsol": 0.06, "rev-vdW-DF2": 0.2, "HSE06+D3(BJ)": 0.33}, "in_r²SCAN+rVV10": {"each_atom's_nearest_in_the_slab_ang": ["F 3.57"], "heights_over_the_clean_slab's_highest_atom_but_H_ang": [1.33], "largest_move_of_a_slab_atom_but_H_ang": 0.03, "bader_charge_e": 0.09, "atoms'_Hirshfeld_moments_muB": [5.8], "moment_of_the_cell_muB": 6.0, "highest_filled_and_lowest_empty_level_on_the_mesh_from_the_vacuum_eV": [-4.95, -2.34]}}, "free_atom's_unpaired_electrons": {"r²SCAN+rVV10": 6.0, "PBEsol": 6.0, "rev-vdW-DF2": 6.0, "HSE06+D3(BJ)": 6.0}, "bulk_metal_cohesive_energy_eV": {"r²SCAN+rVV10": 5.99, "PBEsol": 7.12, "rev-vdW-DF2": 6.76}, "clean_slab_in_r²SCAN+rVV10": {"band_edges_from_the_vacuum_on_a_2x2_mesh_through_Gamma_eV": [-9.39, -2.32]}, "other_runs": "Those of the lone adatom, the clean slab and the other references are in this pair's record of two atoms, and each smaller cluster's in its own.", "notes_on_the_results": {"doubts": ["With 1, 3 and 4 Mo a reacted structure lies lower in r²SCAN+rVV10, so the intact ones that the energies use are only metastable.", "The program questioned the state or energy of the flat cluster of 3 in PBEsol (reoriented_spins) and the flat cluster of 3 in rev-vdW-DF2 (reoriented_spins)."]}, "run_times": ["relaxations with a learned potential, and not DFT, 5 runs (108 atoms): 1 to 23 s each on one shared H100.", "search for a cluster's structures on the learned potential PET-MAD-S v1.6.0 (108 atoms): 848 s on 8 vCPUs (AMD EPYC).", "search for a cluster's structures on the learned potential PET-OMat-S v1.0.0 (108 atoms): 435 s on 8 vCPUs (Intel Xeon).", "r²SCAN+rVV10 points of a first look at a cluster, in the DFT code, 8 runs (108 atoms): 256 to 587 s each on 8 vCPUs (AMD EPYC, Intel Xeon).", "r²SCAN+rVV10 points of a first look at a cluster (first steps chosen on PET-MAD-S v1.6.0, corrected to them), in the DFT code, 6 runs (108 atoms): 380 to 1,034 s each on 8 vCPUs (AMD EPYC, Intel Xeon).", "r²SCAN+rVV10 points of a first look at a cluster (first steps chosen on PET-OMat-S v1.0.0, corrected to them), in the DFT code, 5 runs (108 atoms): 266 to 472 s each on 8 vCPUs (AMD EPYC, Intel Xeon).", "r²SCAN+rVV10 points that relax a cluster, in the DFT code, 6 runs (108 atoms): 353 to 1,445 s each on 8 vCPUs (AMD EPYC).", "r²SCAN+rVV10 points that relax a cluster, with the search for lower states, in the DFT code, 3 runs (108 atoms): 650 to 1,233 s each on 16 vCPUs (AMD EPYC).", "PBEsol points that relax a cluster, with the search for lower states, in the DFT code, 3 runs (108 atoms): 160 to 830 s each on 16 vCPUs (AMD EPYC).", "rev-vdW-DF2 points that relax a cluster, with the search for lower states, in the DFT code, 4 runs (108 atoms): 304 to 938 s each on 16 vCPUs (AMD EPYC, Intel Xeon).", "HSE06+D3(BJ) single point of a cluster on its slab, with the search for lower states, in the DFT code, 2 runs (108 atoms): 108 to 147 s each on one H200.", "r²SCAN+rVV10 single points of a cluster lifted off its slab, with the search for lower states, in the DFT code, 2 runs (4 atoms): 163 to 324 s each on 8 vCPUs (AMD EPYC)."]}